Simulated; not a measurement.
{"material": "Pm-3m ErMg(110) on I-42d ZnSnSb₂(110)", "family": "metals on semiconductors and insulators", "design": {"substrate": "ZnSnSb2", "film": "ErMg", "fit": 1}, "method": "One abrupt interface between two stoichiometric slabs in vacuum, at 0 K, with the film strained to the substrate. Indices are on the axes of each space group's standard setting. Each crystal was relaxed beforehand in r²SCAN+rVV10 in VASP. The learned potential PET-MAD ranked its faces and endings, and with D3 chose the arrangement, and but for magnetic metals and some other magnets set the film's thinning and inner displacements and each slab's far face, which DFT holds as they are. r²SCAN+rVV10 in our DFT code (PAW, 480 eV, dipole correction) relaxed up to 6 Å on each side of the interface, and the same atoms of each slab alone, for up to three pairs of endings. The values are those of the pair with the highest work of separation less the cost of its two cuts, which is the potential's less what the bare slabs gain in DFT. Band edges are those of the unstrained bulk crystals in HSE06, plus any spin–orbit shift from r²SCAN in VASP, lined up by the atoms' potentials in each slab's middle, and followed to the interface along any field there.", "check_against_measurements": {"summary": "The barriers were compared with published measurements on 249 pairs, whatever face was measured and with a pair's two barriers related by its measured gap, and were 0.45 eV off for electrons and 0.53 for holes (root mean square), with the largest misses on wide gaps. Their differences between two substrates under one metal beat predicting none, though for electrons only narrowly without the gaps of over 5 eV, but those between two metals on one substrate didn't: they were 0.44 eV off against 0.38, though 70% of those measured at 0.2 eV or more had the right sign. The works were compared with those of 62 pairs, mostly from liquid drops on ceramics or glass and then raised by 28% (the median by which the solid metals' calculated surface energies exceed their liquids' measured surface tensions), and were 0.76 J/m² too high on average, most of all on nitrides, SiC and diamond, and their differences were worse than predicting none (1.04 against 0.54 J/m²). The dipole is unchecked. Where two metals' barriers were calculated to differ by 0.65 eV or more, the measured difference was typically a third of that, so a ranking of metals is the calculation's, and may not hold in real contacts. The 25 electron barriers that were calculated at 0.6 eV or less, with 1.5 eV or more for holes, were 0.5 eV too low on average. About a fifth of the library was added after this comparison: most of its magnets, ordered alloys and semimetals, every crystal of over 24 atoms, and those with Pr, Nd or a noble gas. Eleven electron barriers with those metals, seven of them Cr's, were then 0.77 eV off, or 0.43 without Cr on BN, which was 2.2 eV too low. Three more were stopped unfinished.", "properties": {"electron barrier": {"bar": "missed, with an error in a change of substrate of 0.63 eV, against a bar of 0.40 and 1.31 for predicting no change", "least_change_taken_as_resolved": "0.65 eV"}, "hole barrier": {"bar": "missed, with an error in a change of substrate of 0.80 eV, against a bar of 0.40 and 1.71 for predicting no change", "least_change_taken_as_resolved": "0.8 eV"}}, "failed": {"a barrier's change between two metals on one substrate": "an error of 0.44 eV, against a bar of 0.40 and 0.38 for predicting no change", "work of separation": "an error in a change of 1.04 J/m², against a bar of 0.45 and 0.54 for predicting no change"}}, "known_limit": "Against measurements of liquid metals on crystals with a gap, this method's works of separation did worse than predicting no change. They are those of ideal, clean faces, and can be many times the measured ones, above all on diamond, SiC and nitrides. Where our DFT code holds a lanthanide's 4f shell in the core, it uses pslibrary's PAW files with an added f projector. That projector was set by agreement with VASP, so a repeat in VASP isn't wholly independent. Our DFT code often warns that a k-mesh, which is shifted off Γ, lacks the crystal's symmetry. For 107 bulk crystals with that warning, the HSE06 gaps were within 0.1 eV of VASP's. Its effect on the slabs is untested.", "warnings": ["The 4f electrons of Er are held in the core, as for a trivalent atom, by pslibrary's PAW files with an added f projector that was set by agreement with VASP.", "Nothing tests how far the two crystals would react in time, or whether this interface could be grown. Other faces, endings or oxygen contents can give very different values."], "caution": "Some of these results are doubtful; see the notes after them.", "substrate": {"formula": "ZnSnSb2", "space_group": "I-42d", "lattice_lengths_A": [6.287, 6.287, 12.616], "face": "(110)", "cells_in_the_ending": 1, "outer_planes_before_relaxing": "ZnSnSb₂, ZnSnSb₂ at 2.3 Å", "on_the_relaxed_bare_face": "each element's outermost atom lies at a depth of 0.0 Å for Sb, 0.8 Å for Sn and 0.9 Å for Zn", "hse06_gap_eV": 0.36, "r2scan_rvv10_gap_without_spin_orbit_coupling_eV": 0.23, "spin_orbit_coupling_included": true, "bare_ionisation_energy_eV": 4.6, "bare_electron_affinity_eV": 4.24}, "film": {"formula": "ErMg", "space_group": "Pm-3m", "lattice_lengths_A": [3.749, 3.749, 3.749], "face": "(110)", "cells_in_the_ending": 1, "outer_planes_before_relaxing": "ErMg, ErMg at 2.7 Å", "on_the_relaxed_bare_face": "each element's outermost atom lies at a depth of 0.0 Å for Mg and 0.4 Å for Er", "note": "The lattice lengths are the unstrained crystal's, and the bare levels the strained film's.", "bare_work_function_eV": 3.88}, "fit": "6 cells of ErMg(110) on 2 of ZnSnSb₂(110), with [1-12] along [1-10], in 112.2 Å² and 140 atoms; the film is strained by −2.8% and −3.2% in the plane and +1.4% along its normal", "values": {"electron_barrier_eV": 0.2, "hole_barrier_eV": 0.16, "work_of_separation_J_per_m2": 1.87, "shortest_distance_across_A": 2.69, "interface_dipole_eV": -0.56}, "standard_errors": {"electron_barrier_eV": 0.2, "hole_barrier_eV": 0.2, "interface_dipole_eV": 0.2}, "definitions": {"electron_barrier_eV": "The substrate's conduction edge less the Fermi level.", "hole_barrier_eV": "The Fermi level less the substrate's valence edge.", "work_of_separation_J_per_m2": "The energy to part the interface into two relaxed slabs, with the film still strained.", "shortest_distance_across_A": "The shortest distance between an atom of the substrate and one of the film.", "interface_dipole_eV": "How far joining raises the film's levels against the substrate's, from where a common vacuum level puts them.", "standard_errors": "Rough allowances for tied endings, a field in a slab, charge in r²SCAN's bands or a semimetal's gap on the k-mesh. They aren't statistical, and leave out the method's own error."}, "search": ["the learned potential PET-MAD, with D3's dispersion, relaxed 32 placings, and has a work of separation of 1.91 J/m² for this one", "ZnSnSb₂ ends, before relaxing and in one cell of its face, in ZnSnSb₂, ZnSnSb₂ at 2.3 Å", "ErMg ends, before relaxing and in one cell of its face, in ErMg, ErMg at 2.7 Å", "the potential has no spin, and was given Y in place of Er"], "other_endings": [], "bonding": "shortest distance across 2.69 Å (Mg–Sn, the film's atom first); contacts within 1.17 times their covalent radii and 0.7 Å of both atoms' shortest: Mg–Sn 1.8 per nm² at 2.69–3.06 Å, Mg–Sb 3.6 per nm² at 2.73–3.20 Å, Mg–Zn 1.8 per nm² at 2.74–2.80 Å, Er–Zn 3.6 per nm² at 2.93–3.09 Å, Er–Sb 8.0 per nm² at 3.00–3.74 Å, Er–Sn 3.6 per nm² at 3.13–3.36 Å", "structure": {"cell_A": [[5.122, 7.268, 0.0], [-10.312, 7.268, 0.0], [0.0, 0.0, 48.0]], "symbols": "Sb Zn Sn Sb Sb Zn Sn Sb Sb Zn Sn Sb Sb Zn Sn Sb Sb Zn Sn Sb Sb Zn Sn Sb Sb Zn Sn Sb Sb Zn Sn Sb Sb Zn Sn Sb Sb Zn Sn Sb Sb Zn Sn Sb Sb Zn Sn Sb Sb Zn Sn Sb Sb Zn Sn Sb Sb Zn Sn Sb Sb Zn Sn Sb Sb Zn Sn Sb Sb Zn Sn Sb Sb Zn Sn Sb Sb Zn Sn Sb Er Mg Er Mg Er Mg Er Mg Er Mg Er Mg Er Mg Er Mg Er Mg Er Mg Er Mg Er Mg Er Mg Er Mg Er Mg Er Mg Er Mg Er Mg Er Mg Er Mg Er Mg Er Mg Er Mg Er Mg Er Mg Er Mg Er Mg Er Mg Er Mg Er Mg", "substrate_atoms": 80, "positions_from_the_learned_potential_A": [[-6.65, 10.03, 7.18], [0.83, 7.48, 7.94], [-1.62, 3.93, 7.93], [-1.46, 6.55, 7.14], [2.65, 6.46, 9.52], [-5.11, 14.47, 9.48], [2.55, 3.64, 9.62], [-0.06, 2.57, 9.78], [-1.38, 6.27, 11.72], [-1.3, 3.63, 11.85], [-6.45, 7.27, 11.85], [-6.39, 10.09, 11.97], [0.06, 2.82, 13.96], [2.56, 3.63, 14.07], [0.0, 0.0, 14.07], [2.48, 6.26, 14.19], [-6.53, 9.9, 16.18], [1.26, 7.27, 16.3], [-1.3, 3.63, 16.3], [-1.24, 6.46, 16.42], [2.62, 6.46, 18.4], [0.0, 0.0, 18.52], [2.56, 3.63, 18.52], [-0.08, 2.63, 18.64], [-1.37, 6.26, 20.62], [-1.3, 3.63, 20.74], [-6.45, 7.27, 20.74], [-6.39, 10.09, 20.86], [0.08, 2.84, 22.79], [2.53, 3.68, 22.88], [-0.01, 0.02, 22.97], [2.48, 6.28, 23.1], [-6.55, 9.88, 24.91], [-6.5, 7.27, 25.11], [-1.34, 3.66, 25.08], [-1.24, 6.53, 25.46], [2.26, 6.49, 27.53], [-4.96, 14.24, 27.61], [-7.59, 10.83, 27.34], [0.11, 2.46, 27.26], [1.07, 10.03, 7.18], [-6.89, 7.48, 7.94], [-4.22, 11.2, 7.93], [-9.18, 6.55, 7.14], [-5.07, 6.46, 9.52], [-2.51, 7.2, 9.48], [-5.17, 3.64, 9.62], [-2.65, 9.84, 9.78], [-3.98, 13.54, 11.72], [-3.89, 10.9, 11.85], [1.26, 7.27, 11.85], [-3.8, 2.82, 11.97], [-2.54, 10.09, 13.96], [-0.03, 10.9, 14.07], [-2.6, 7.27, 14.07], [-5.23, 6.26, 14.19], [1.19, 9.9, 16.18], [-6.45, 7.27, 16.3], [-3.89, 10.9, 16.3], [-8.95, 6.46, 16.42], [-5.1, 6.46, 18.4], [-2.6, 7.27, 18.52], [-0.03, 10.9, 18.52], [-2.67, 9.9, 18.64], [-3.97, 13.53, 20.62], [-3.89, 10.9, 20.74], [1.26, 7.27, 20.74], [-3.8, 2.82, 20.86], [-2.52, 10.05, 22.85], [-0.05, 10.89, 22.95], [-2.59, 7.23, 23.0], [-5.24, 6.24, 23.07], [1.17, 9.91, 25.05], [1.29, 7.31, 25.19], [-3.93, 10.88, 25.15], [-8.98, 6.41, 25.3], [-5.23, 6.32, 27.23], [-2.82, 7.38, 27.57], [-4.09, 3.62, 27.69], [-3.28, 10.09, 27.8], [-1.07, 1.25, 40.69], [1.5, 3.07, 40.86], [-8.81, 8.52, 38.13], [-1.07, 3.07, 38.02], [-1.07, 1.25, 35.35], [1.5, 3.07, 35.35], [-8.86, 8.57, 32.74], [-1.1, 3.21, 32.24], [-1.41, 1.21, 29.62], [1.42, 3.07, 30.08], [-6.22, 4.89, 40.69], [-3.66, 6.71, 40.86], [-3.65, 4.88, 38.13], [-6.22, 6.7, 38.02], [-6.22, 4.88, 35.35], [-3.66, 6.7, 35.35], [-3.74, 4.95, 32.84], [-6.22, 6.85, 32.19], [-6.54, 4.85, 29.52], [-3.54, 6.64, 30.1], [-1.08, 4.89, 40.69], [1.49, 6.71, 40.86], [1.5, 4.88, 38.13], [-1.08, 6.7, 38.02], [-1.08, 4.88, 35.35], [1.49, 6.7, 35.35], [1.58, 4.83, 32.77], [-1.07, 6.54, 32.09], [-1.16, 4.98, 28.53], [1.35, 6.36, 30.19], [-6.23, 8.52, 40.69], [-3.67, 10.34, 40.86], [-3.66, 8.52, 38.13], [-6.23, 10.34, 38.02], [-6.23, 8.52, 35.35], [-3.67, 10.34, 35.35], [-3.58, 8.41, 32.83], [-6.16, 10.23, 32.34], [-6.01, 8.61, 29.18], [-3.61, 10.13, 30.5], [-1.09, 8.52, 40.69], [-3.65, 3.07, 40.86], [1.48, 8.52, 38.13], [-1.09, 10.34, 38.02], [-1.09, 8.52, 35.35], [-3.64, 3.07, 35.35], [1.45, 8.49, 32.67], [-1.1, 10.33, 32.33], [-0.84, 8.63, 29.34], [-3.61, 3.38, 30.35], [-6.25, 12.16, 40.69], [-8.8, 6.71, 40.86], [-3.67, 12.15, 38.13], [4.07, 6.7, 38.02], [-6.25, 12.15, 35.35], [-8.8, 6.7, 35.35], [-3.65, 12.23, 32.71], [4.06, 6.71, 32.39], [-5.97, 12.17, 29.64], [-8.85, 7.05, 30.08]], "relaxed_positions_A": [[-6.65, 10.03, 7.18], [0.83, 7.48, 7.94], [-1.62, 3.93, 7.93], [-1.46, 6.55, 7.14], [2.65, 6.46, 9.52], [-5.11, 14.47, 9.48], [2.55, 3.64, 9.62], [-0.06, 2.57, 9.78], [-1.38, 6.27, 11.72], [-1.3, 3.63, 11.85], [-6.45, 7.27, 11.85], [-6.39, 10.09, 11.97], [0.06, 2.82, 13.96], [2.56, 3.63, 14.07], [0.0, 0.0, 14.07], [2.48, 6.26, 14.19], [-6.53, 9.9, 16.18], [1.26, 7.27, 16.3], [-1.3, 3.63, 16.3], [-1.24, 6.46, 16.42], [2.62, 6.46, 18.4], [0.0, 0.0, 18.52], [2.56, 3.63, 18.52], [-0.08, 2.63, 18.64], [-1.37, 6.26, 20.62], [-1.3, 3.63, 20.74], [-6.45, 7.27, 20.74], [-6.39, 10.09, 20.86], [0.09, 2.84, 22.8], [2.56, 3.66, 22.92], [-0.01, 0.02, 22.97], [2.48, 6.27, 23.09], [-6.51, 9.87, 24.95], [-6.48, 7.25, 25.17], [-1.31, 3.68, 25.09], [-1.25, 6.53, 25.4], [2.28, 6.5, 27.54], [-5.09, 14.22, 27.59], [-7.56, 10.87, 27.36], [0.11, 2.49, 27.3], [1.07, 10.03, 7.18], [-6.89, 7.48, 7.94], [-4.22, 11.2, 7.93], [-9.18, 6.55, 7.14], [-5.07, 6.46, 9.52], [-2.51, 7.2, 9.48], [-5.17, 3.64, 9.62], [-2.65, 9.84, 9.78], [-3.98, 13.54, 11.72], [-3.89, 10.9, 11.85], [1.26, 7.27, 11.85], [-3.8, 2.82, 11.97], [-2.54, 10.09, 13.96], [-0.03, 10.9, 14.07], [-2.6, 7.27, 14.07], [-5.23, 6.26, 14.19], [1.19, 9.9, 16.18], [-6.45, 7.27, 16.3], [-3.89, 10.9, 16.3], [-8.95, 6.46, 16.42], [-5.1, 6.46, 18.4], [-2.6, 7.27, 18.52], [-0.03, 10.9, 18.52], [-2.67, 9.9, 18.64], [-3.97, 13.53, 20.62], [-3.89, 10.9, 20.74], [1.26, 7.27, 20.74], [-3.8, 2.82, 20.86], [-2.52, 10.07, 22.84], [-0.04, 10.9, 22.96], [-2.6, 7.25, 22.98], [-5.24, 6.25, 23.08], [1.2, 9.93, 25.09], [1.29, 7.31, 25.18], [-3.9, 10.9, 25.15], [-8.99, 6.45, 25.32], [-5.24, 6.33, 27.34], [-2.72, 7.29, 27.55], [-4.14, 3.6, 27.74], [-3.17, 9.99, 27.74], [-1.09, 1.26, 40.59], [1.48, 3.08, 40.76], [-8.82, 8.53, 38.03], [-1.09, 3.08, 37.92], [-1.09, 1.26, 35.25], [1.48, 3.08, 35.25], [-8.9, 8.58, 32.66], [-1.15, 3.21, 32.27], [-1.32, 1.14, 29.7], [1.44, 3.05, 30.06], [-6.24, 4.9, 40.59], [-3.68, 6.71, 40.76], [-3.67, 4.89, 38.03], [-6.24, 6.71, 37.92], [-6.24, 4.89, 35.25], [-3.67, 6.71, 35.25], [-3.82, 4.96, 32.78], [-6.26, 6.87, 32.22], [-6.46, 4.81, 29.62], [-3.59, 6.66, 30.06], [-1.1, 4.9, 40.59], [1.47, 6.71, 40.76], [1.48, 4.89, 38.03], [-1.1, 6.71, 37.92], [-1.1, 4.89, 35.25], [1.47, 6.71, 35.25], [1.6, 4.82, 32.71], [-1.09, 6.53, 32.17], [-1.22, 4.92, 28.77], [1.33, 6.44, 30.18], [-6.25, 8.53, 40.59], [-3.69, 10.35, 40.76], [-3.68, 8.53, 38.03], [-6.25, 10.34, 37.92], [-6.25, 8.53, 35.25], [-3.69, 10.34, 35.25], [-3.58, 8.44, 32.73], [-6.17, 10.23, 32.33], [-6.0, 8.66, 29.18], [-3.66, 10.24, 30.42], [-1.11, 8.53, 40.59], [-3.67, 3.08, 40.76], [1.47, 8.53, 38.03], [-1.11, 10.34, 37.92], [-1.11, 8.53, 35.25], [-3.66, 3.08, 35.25], [1.43, 8.48, 32.65], [-1.13, 10.32, 32.36], [-0.9, 8.62, 29.45], [-3.59, 3.26, 30.36], [-6.26, 12.16, 40.59], [-8.82, 6.71, 40.76], [-3.69, 12.16, 38.03], [4.05, 6.71, 37.92], [-6.26, 12.16, 35.25], [-8.82, 6.71, 35.25], [-3.68, 12.27, 32.66], [4.04, 6.73, 32.44], [-6.06, 12.23, 29.75], [-8.8, 6.99, 30.0]], "largest_force_eV_per_A": 0.056}, "notes_on_the_results": {"warnings": ["r²SCAN all but closes ZnSnSb₂'s gap, so its edges are less sure.", "The Fermi level has reached r²SCAN's own conduction band, whose carriers hold it back, so the barriers are less sure. The edges are read just behind the relaxed atoms."]}, "run_times": ["structure search with the learned potential PET-MAD and D3 (140 atoms): 285 s on 16 vCPUs (AMD EPYC).", "r²SCAN+rVV10 potentials and edges of a bulk crystal in our DFT code (8 atoms): 10 s on 16 vCPUs (AMD EPYC).", "HSE06 band edges of a bulk crystal in our DFT code (8 atoms): 34 s on 16 vCPUs (Intel Xeon).", "r²SCAN+rVV10 relaxation of a slab in our DFT code, 3 runs (60 to 140 atoms): 39 to 384 s each on 16 vCPUs (AMD EPYC).", "r²SCAN+rVV10 single point of a slab in our DFT code (140 atoms): 202 s on 60 vCPUs (Intel Xeon).", "r²SCAN+rVV10 single point of a slab in our DFT code, 2 runs (60 to 80 atoms): 61 to 96 s each on 16 vCPUs (AMD EPYC)."]}